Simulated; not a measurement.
{"material": "I-42d SiO₂(001) on Fm-3m CsH(100)", "family": "junctions of semiconductors and insulators", "design": {"substrate": "CsH", "film": "SiO2 I-42d", "fit": 1}, "method": "One abrupt interface between two stoichiometric slabs in vacuum, at 0 K, with the film strained to the substrate. Indices are on the axes of each space group's standard setting. Each crystal was relaxed beforehand in r²SCAN+rVV10 in VASP. The learned potential PET-MAD ranked its faces and endings, and with D3 chose the arrangement, and but for magnetic metals and some other magnets set the film's thinning and inner displacements and each slab's far face, which DFT holds as they are. r²SCAN+rVV10 in our DFT code (PAW, 480 eV, dipole correction) relaxed up to 6 Å on each side of the interface, and the same atoms of each slab alone, for up to three pairs of endings. The values are those of the pair with the highest work of separation less the cost of its two cuts, which is the potential's less what the bare slabs gain in DFT. That pair's bare film is then compared, by its shape, with a table, made once beforehand, of the substrates that this library's calculations relaxed for the same cut of its face. Here the most like of them lies clearly above the lowest in a cell that tiles this one, of those with no more paired anions. So the film is also started from that lowest slab, strained to fit, and relaxed and run in the same way as the search's. It ends 0.49 J/m² lower, so the work of separation, the film's bare levels and the dipole are that film's. The field that carries the film's band edges to the interface in the joined cell is still fitted with the search's own film. Band edges are those of the unstrained bulk crystals in HSE06, plus any spin–orbit shift, lined up by the atoms' potentials in each slab's middle, and followed to the interface along any field there. The spin–orbit shifts of CsH are from r²SCAN in VASP.", "check_against_measurements": {"summary": "The valence offsets were compared with published measurements on 103 pairs, whatever face was measured, and the conduction offsets on 40, many of them derived from measured gaps. They were 0.91 and 0.93 eV off (root mean square). Half of the valence offsets were within 0.38 eV, but 19 missed by over 1 eV, and the worst by 3.9 eV. Sorted afterwards, those with a face that is said to be made neutral by a partly filled plane, or with a warning of a field, did no better than predicting no change, and those with a gap of over 6 eV were about 1.2 eV off. The work and the dipole are unchecked. About a fifth of the library was added after this comparison: most of its magnets, ordered alloys and semimetals, every crystal of over 24 atoms, and those with Pr, Nd or a noble gas.", "properties": {"valence offset": {"bar": "missed, with a mean error in a change of 0.92 eV, against a bar of 0.35 and 1.76 for predicting no change", "least_change_taken_as_resolved": "0.95 eV"}, "conduction offset": {"bar": "missed, with a mean error in a change of 0.70 eV, against a bar of 0.35 and 1.42 for predicting no change", "least_change_taken_as_resolved": "0.95 eV"}}}, "known_limit": "Our DFT code often warns that a k-mesh, which is shifted off Γ, lacks the crystal's symmetry. For 107 bulk crystals with that warning, the HSE06 gaps were within 0.1 eV of VASP's. Its effect on the slabs is untested.", "warnings": ["Nothing tests how far the two crystals would react in time, or whether this interface could be grown. Other faces, endings or oxygen contents can give very different values."], "caution": "Some of these results are doubtful; see the notes after them.", "substrate": {"formula": "CsH", "space_group": "Fm-3m", "lattice_lengths_A": [6.315, 6.315, 6.315], "face": "(100)", "cells_in_the_ending": 1, "outer_planes_before_relaxing": "CsH, CsH at 3.2 Å", "on_the_relaxed_bare_face": "each element's outermost atom lies at a depth of 0.0 Å for Cs and 0.1 Å for H", "hse06_gap_eV": 3.22, "r2scan_rvv10_gap_without_spin_orbit_coupling_eV": 2.56, "spin_orbit_coupling_included": true, "bare_ionisation_energy_eV": 3.81, "bare_electron_affinity_eV": 0.58}, "film": {"formula": "SiO2", "space_group": "I-42d", "lattice_lengths_A": [4.886, 4.886, 7.298], "face": "(001)", "cells_in_the_ending": 1, "outer_planes_before_relaxing": "O, Si at 0.9 Å, O₂ at 1.8 Å, Si at 2.7 Å (the cut goes through a plane of O₂, and leaves it partly filled, with O)", "on_the_relaxed_bare_face": "each element's outermost atom lies at a depth of 0.0 Å for O and 1.1 Å for Si", "note": "The lattice lengths are the unstrained crystal's, and the bare levels the strained film's.", "hse06_gap_eV": 7.83, "r2scan_rvv10_gap_without_spin_orbit_coupling_eV": 6.53, "spin_orbit_coupling_included": false, "bare_ionisation_energy_eV": 9.83, "bare_electron_affinity_eV": 2.0}, "fit": "4 cells of SiO₂(001) on 5 of CsH(100), with [100] along [01-3], in 99.7 Å² and 180 atoms; the film is strained by +2.2% and +2.2% in the plane and −1.5% along its normal", "values": {"valence_offset_eV": null, "conduction_offset_eV": null, "work_of_separation_J_per_m2": null, "shortest_distance_across_A": null, "interface_dipole_eV": null, "alignment": null}, "standard_errors": {}, "definitions": {"valence_offset_eV": "The film's valence edge less the substrate's.", "conduction_offset_eV": "The film's conduction edge less the substrate's.", "work_of_separation_J_per_m2": "The energy to part the interface into two relaxed slabs, with the film still strained.", "shortest_distance_across_A": "The shortest distance between an atom of the substrate and one of the film.", "interface_dipole_eV": "How far joining raises the film's levels against the substrate's, from where a common vacuum level puts them."}, "search": ["CsH ends, before relaxing and in one cell of its face, in CsH, CsH at 3.2 Å", "SiO₂ ends, before relaxing and in one cell of its face, in O, Si at 0.9 Å, O₂ at 1.8 Å, Si at 2.7 Å (the cut goes through a plane of O₂, and leaves it partly filled, with O)"], "other_endings": [], "bonding": null, "structure": {"cell_A": [[4.465, 8.93, 0.0], [-8.93, 4.465, 0.0], [0.0, 0.0, 50.4]], "symbols": "Cs H Cs H Cs H Cs H Cs H Cs H Cs H Cs H Cs H Cs H Cs H Cs H Cs H Cs H Cs H Cs H Cs H Cs H Cs H Cs H Cs H Cs H Cs H Cs H Cs H Cs H Cs H Cs H Cs H Cs H O Si O O Si O O Si O O Si O O Si O O Si O O Si O O Si O O Si O O Si O O Si O O Si O O Si O O Si O O Si O O Si O O Si O O Si O O Si O O Si O O Si O O Si O O Si O O Si O O Si O O Si O O Si O O Si O O Si O O Si O O Si O O Si O O Si O O Si O O Si O O Si O O Si O O Si O O Si O O Si O", "substrate_atoms": 60, "positions_from_the_learned_potential_A": [[-2.23, 6.7, 6.96], [-4.47, 8.92, 7.02], [-4.45, 4.47, 10.11], [-2.24, 6.7, 10.1], [-2.23, 6.7, 13.28], [-4.47, 4.47, 13.28], [-4.47, 4.47, 16.44], [-2.23, 6.7, 16.44], [-2.08, 6.66, 20.26], [-4.37, 4.66, 19.45], [-4.56, 4.71, 23.18], [-1.93, 6.84, 23.79], [-2.23, 11.16, 6.96], [4.46, 8.92, 7.02], [-4.45, 8.94, 10.11], [-2.24, 11.16, 10.1], [-2.23, 11.16, 13.28], [-4.47, 8.93, 13.28], [-4.47, 8.93, 16.44], [-2.23, 11.16, 16.44], [-2.02, 11.22, 19.76], [-4.35, 8.9, 19.58], [-4.33, 9.13, 22.75], [-2.16, 11.19, 22.64], [-6.7, 6.7, 6.96], [-0.01, 4.46, 7.02], [-8.92, 4.47, 10.11], [-6.71, 6.7, 10.1], [-6.7, 6.7, 13.28], [0.0, 0.0, 13.28], [0.0, 0.0, 16.44], [-6.7, 6.7, 16.44], [-6.75, 6.68, 19.69], [-4.43, 13.27, 19.4], [-8.76, 4.59, 23.76], [-6.67, 7.05, 22.56], [2.23, 6.7, 6.96], [-0.01, 8.92, 7.02], [0.01, 4.47, 10.11], [2.22, 6.7, 10.1], [2.23, 6.7, 13.28], [0.0, 4.47, 13.28], [0.0, 4.47, 16.44], [2.23, 6.7, 16.44], [2.25, 6.7, 20.02], [-0.01, 4.51, 19.44], [-0.23, 4.13, 23.47], [2.3, 6.79, 23.12], [-2.23, 2.23, 6.96], [-4.47, 4.46, 7.02], [0.01, 8.94, 10.11], [-2.24, 2.23, 10.1], [-2.23, 2.23, 13.28], [0.0, 8.93, 13.28], [0.0, 8.93, 16.44], [-2.23, 2.23, 16.44], [-2.19, 2.15, 19.61], [-0.01, 8.82, 19.4], [0.45, 9.52, 23.91], [-2.55, 2.69, 22.3], [3.37, 8.15, 43.44], [-0.14, 0.1, 42.67], [-7.54, 4.23, 42.34], [1.71, 5.92, 41.88], [0.32, 6.44, 41.23], [-3.98, 10.16, 40.64], [2.2, 9.86, 40.05], [1.18, 8.77, 39.44], [1.95, 7.7, 38.52], [-4.37, 11.83, 38.6], [3.29, 7.52, 37.63], [3.41, 8.86, 36.73], [-5.76, 10.65, 36.73], [-0.06, 0.82, 35.83], [-8.09, 4.29, 34.93], [1.28, 6.29, 34.93], [-0.06, 6.41, 34.04], [-4.41, 9.97, 33.14], [2.05, 9.53, 33.14], [1.06, 8.64, 32.24], [1.99, 7.79, 31.22], [-4.36, 11.72, 31.24], [3.32, 7.68, 30.32], [3.79, 8.99, 29.51], [2.88, 6.59, 29.15], [-0.02, 1.17, 28.55], [-8.07, 5.07, 27.33], [0.5, 6.17, 27.82], [-0.92, 5.71, 27.28], [-1.76, 2.1, 25.32], [1.14, 3.69, 43.44], [2.1, 4.56, 42.67], [-5.31, 8.7, 42.34], [-0.52, 1.45, 41.88], [-1.91, 1.98, 41.23], [-6.22, 5.7, 40.64], [-0.04, 5.39, 40.05], [-1.05, 4.3, 39.44], [-0.28, 3.23, 38.52], [-6.6, 7.37, 38.6], [1.06, 3.06, 37.63], [1.17, 4.39, 36.73], [-7.99, 6.19, 36.73], [2.17, 5.29, 35.83], [-5.86, 8.76, 34.93], [-0.96, 1.82, 34.93], [-2.29, 1.94, 34.04], [-6.64, 5.51, 33.14], [-0.18, 5.07, 33.14], [-1.18, 4.17, 32.24], [-0.28, 3.13, 31.38], [-6.48, 7.44, 31.32], [1.07, 3.21, 30.53], [1.14, 4.71, 29.89], [1.03, 2.1, 29.37], [1.77, 5.56, 28.69], [-6.5, 8.99, 27.6], [-1.24, 2.06, 28.03], [-1.99, 2.7, 26.72], [-1.25, 4.29, 26.75], [-1.09, 10.38, 43.44], [-4.6, 2.33, 42.67], [-3.07, 2.0, 42.34], [-2.75, 8.15, 41.88], [-4.14, 8.68, 41.23], [0.48, 7.93, 40.64], [-2.27, 12.09, 40.05], [-3.28, 11.0, 39.44], [-2.51, 9.93, 38.52], [0.1, 9.6, 38.6], [-1.18, 9.76, 37.63], [-1.06, 11.09, 36.73], [-1.29, 8.42, 36.73], [-4.53, 3.06, 35.83], [-3.63, 2.06, 34.93], [-3.19, 8.52, 34.93], [-4.53, 8.64, 34.04], [0.06, 7.74, 33.14], [-2.41, 11.77, 33.14], [-3.41, 10.87, 32.24], [-2.46, 10.04, 31.21], [0.11, 9.53, 31.28], [-1.13, 9.83, 30.32], [-0.63, 11.0, 29.34], [-1.51, 8.62, 29.28], [-4.48, 3.26, 28.46], [-3.56, 2.84, 27.2], [-3.92, 8.48, 27.94], [-5.37, 7.9, 27.63], [-6.33, 4.6, 25.36], [-3.32, 5.92, 43.44], [-2.37, 6.8, 42.67], [-0.84, 6.46, 42.34], [-4.99, 3.68, 41.88], [-6.37, 4.21, 41.23], [-1.75, 3.47, 40.64], [-4.5, 7.63, 40.05], [-5.52, 6.53, 39.44], [-4.75, 5.46, 38.52], [-2.14, 5.13, 38.6], [-3.41, 5.29, 37.63], [-3.29, 6.63, 36.73], [-3.53, 3.95, 36.73], [-2.29, 7.52, 35.83], [-1.4, 6.52, 34.93], [-5.42, 4.06, 34.93], [-6.76, 4.17, 34.04], [-2.17, 3.28, 33.14], [-4.64, 7.3, 33.14], [-5.64, 6.41, 32.24], [-4.77, 5.34, 31.38], [-2.05, 5.16, 31.3], [-3.43, 5.32, 30.5], [-3.4, 6.79, 29.8], [-3.49, 4.18, 29.38], [-2.67, 7.7, 28.71], [-2.07, 6.75, 27.52], [-5.76, 4.09, 28.0], [-6.5, 4.96, 26.84], [-5.68, 6.46, 27.18]], "relaxed_positions_A": [[-2.23, 6.7, 6.96], [-4.47, 8.92, 7.02], [-4.45, 4.47, 10.11], [-2.24, 6.7, 10.1], [-2.23, 6.7, 13.28], [-4.47, 4.47, 13.28], [-4.47, 4.47, 16.44], [-2.23, 6.7, 16.44], [-2.28, 6.76, 19.53], [-4.51, 4.59, 19.56], [-4.9, 4.44, 22.87], [-0.28, 6.04, 25.29], [-2.23, 11.16, 6.96], [4.46, 8.92, 7.02], [-4.45, 8.94, 10.11], [-2.24, 11.16, 10.1], [-2.23, 11.16, 13.28], [-4.47, 8.93, 13.28], [-4.47, 8.93, 16.44], [-2.23, 11.16, 16.44], [-2.22, 11.16, 19.71], [-4.54, 8.96, 19.82], [-4.82, 9.26, 23.01], [-2.25, 10.85, 22.76], [-6.7, 6.7, 6.96], [-0.01, 4.46, 7.02], [-8.92, 4.47, 10.11], [-6.71, 6.7, 10.1], [-6.7, 6.7, 13.28], [0.0, 0.0, 13.28], [0.0, 0.0, 16.44], [-6.7, 6.7, 16.44], [-6.83, 6.75, 19.62], [-4.47, 13.39, 19.55], [-8.83, 4.68, 24.0], [-6.77, 6.87, 22.68], [2.23, 6.7, 6.96], [-0.01, 8.92, 7.02], [0.01, 4.47, 10.11], [2.22, 6.7, 10.1], [2.23, 6.7, 13.28], [0.0, 4.47, 13.28], [0.0, 4.47, 16.44], [2.23, 6.7, 16.44], [2.15, 6.87, 19.92], [-0.11, 4.55, 19.71], [-0.27, 4.1, 23.01], [2.06, 7.0, 23.16], [-2.23, 2.23, 6.96], [-4.47, 4.46, 7.02], [0.01, 8.94, 10.11], [-2.24, 2.23, 10.1], [-2.23, 2.23, 13.28], [0.0, 8.93, 13.28], [0.0, 8.93, 16.44], [-2.23, 2.23, 16.44], [-2.32, 2.17, 19.51], [-0.11, 8.9, 19.4], [0.44, 9.84, 24.29], [-2.64, 2.53, 22.28], [3.41, 8.21, 43.2], [-0.09, 0.16, 42.43], [-7.5, 4.29, 42.11], [1.75, 5.97, 41.64], [0.37, 6.5, 40.99], [-3.94, 10.22, 40.4], [2.24, 9.92, 39.81], [1.22, 8.82, 39.21], [1.99, 7.75, 38.28], [-4.33, 11.89, 38.36], [3.33, 7.58, 37.39], [3.45, 8.91, 36.49], [-5.72, 10.71, 36.49], [-0.02, 0.88, 35.59], [-8.05, 4.35, 34.69], [1.32, 6.35, 34.7], [-0.02, 6.46, 33.8], [-4.37, 10.03, 32.9], [2.1, 9.59, 32.9], [1.1, 8.7, 32.0], [2.05, 7.8, 31.05], [-4.31, 11.81, 31.04], [3.35, 7.68, 30.1], [3.76, 9.0, 29.29], [2.97, 6.54, 29.01], [0.06, 1.15, 28.36], [-7.94, 4.96, 27.21], [0.64, 6.28, 27.62], [-0.67, 5.93, 26.71], [-1.65, 2.57, 25.2], [1.18, 3.74, 43.2], [2.14, 4.62, 42.43], [-5.26, 8.75, 42.11], [-0.48, 1.51, 41.64], [-1.87, 2.04, 40.99], [-6.18, 5.76, 40.4], [0.0, 5.45, 39.81], [-1.01, 4.36, 39.21], [-0.24, 3.29, 38.28], [-6.56, 7.42, 38.36], [1.1, 3.11, 37.39], [1.22, 4.45, 36.49], [-7.95, 6.24, 36.49], [2.21, 5.35, 35.59], [-5.82, 8.81, 34.69], [-0.92, 1.88, 34.7], [-2.25, 2.0, 33.8], [-6.6, 5.57, 32.9], [-0.14, 5.13, 32.9], [-1.14, 4.23, 32.0], [-0.25, 3.18, 31.16], [-6.49, 7.53, 31.19], [1.11, 3.24, 30.3], [1.17, 4.71, 29.64], [1.1, 2.04, 29.25], [1.82, 5.56, 28.44], [-6.39, 8.98, 27.39], [-1.08, 2.09, 27.78], [-1.88, 2.98, 26.68], [-1.37, 4.53, 27.06], [-1.05, 10.44, 43.2], [-4.56, 2.39, 42.43], [-3.03, 2.05, 42.11], [-2.71, 8.21, 41.64], [-4.1, 8.73, 40.99], [0.52, 7.99, 40.4], [-2.23, 12.15, 39.81], [-3.24, 11.06, 39.21], [-2.47, 9.98, 38.28], [0.14, 9.65, 38.36], [-1.14, 9.81, 37.39], [-1.02, 11.15, 36.49], [-1.25, 8.47, 36.49], [-4.48, 3.11, 35.59], [-3.59, 2.12, 34.69], [-3.15, 8.58, 34.7], [-4.48, 8.7, 33.8], [0.1, 7.8, 32.9], [-2.37, 11.82, 32.9], [-3.37, 10.93, 32.0], [-2.43, 10.05, 31.03], [0.14, 9.56, 31.03], [-1.17, 9.68, 30.09], [-0.8, 10.71, 28.9], [-1.63, 8.3, 29.36], [-4.46, 3.1, 28.39], [-3.46, 2.83, 27.16], [-3.89, 8.31, 27.79], [-5.41, 7.74, 27.69], [-6.18, 4.27, 25.36], [-3.28, 5.98, 43.2], [-2.33, 6.85, 42.43], [-0.8, 6.52, 42.11], [-4.94, 3.74, 41.64], [-6.33, 4.27, 40.99], [-1.71, 3.52, 40.4], [-4.46, 7.68, 39.81], [-5.48, 6.59, 39.21], [-4.7, 5.52, 38.28], [-2.1, 5.19, 38.36], [-3.37, 5.35, 37.39], [-3.25, 6.68, 36.49], [-3.49, 4.01, 36.49], [-2.25, 7.58, 35.59], [-1.36, 6.58, 34.69], [-5.38, 4.11, 34.7], [-6.72, 4.23, 33.8], [-2.13, 3.33, 32.9], [-4.6, 7.36, 32.9], [-5.6, 6.46, 32.0], [-4.71, 5.52, 31.06], [-2.04, 5.22, 31.11], [-3.38, 5.14, 30.22], [-3.19, 6.19, 29.02], [-3.58, 3.65, 29.65], [-2.57, 7.5, 28.33], [-1.73, 7.13, 27.0], [-5.57, 4.2, 28.03], [-6.35, 4.89, 26.76], [-5.74, 6.47, 26.81]], "largest_force_eV_per_A": 0.028}, "notes_on_the_results": {"warnings": ["The slab of CsH carries a field. The values are less sure for that.", "SiO₂'s bare levels, and so the dipole, are those of its partly filled plane, and may be far from a real surface's. So may the line-up, where the crystals hardly bond.", "The joined cell has next to no gap in r²SCAN, so the offsets depend on how the states there are filled.", "The joined cell has rearranged, moving an atom of H in CsH by 3.3 Å and an atom of O in SiO₂ by 2.1 Å, and another search could end elsewhere.", "The crystals have begun to react or mix, and the values include that. These atoms have lost at least half of their shortest bonds to their own crystal, and are bonded to the other: 1 H of CsH (from Cs to Si).", "Alone, the slab of SiO₂ has rearranged, moving an atom of O by 2.5 Å. Its bare levels are that slab's, and the work is measured against it.", "The joined cell is the search's own, and wasn't started again from the lower bare film, so it may not be the lowest. A lower one would have a higher work, and could have another line-up and dipole.", "The comparison with measurements had each search's own bare slabs and joined cell, so it doesn't test a work that is found this way."], "why_null": "Values of valence_offset_eV, conduction_offset_eV, work_of_separation_J_per_m2, interface_dipole_eV, alignment, shortest_distance_across_A and bonding that aren't known to be sound are left out."}, "run_times": ["structure search with the learned potential PET-MAD and D3 (180 atoms): 577 s on 16 vCPUs (Intel Xeon).", "r²SCAN+rVV10 potentials and edges of a bulk crystal in our DFT code, 2 runs (2 to 6 atoms): 3 to 6 s each on 16 vCPUs (AMD EPYC).", "HSE06 band edges of a bulk crystal in our DFT code, 2 runs (2 to 6 atoms): 4 to 8 s each on 16 vCPUs (AMD EPYC).", "r²SCAN+rVV10 relaxation of a slab in our DFT code, 4 runs (60 to 180 atoms): 50 to 1,618 s each on 16 vCPUs (Intel Xeon).", "r²SCAN+rVV10 single point of a slab in our DFT code, 3 runs (60 to 180 atoms): 23 to 122 s each on 16 vCPUs (Intel Xeon).", "r²SCAN+rVV10 relaxation of the film that starts from the table's slab in our DFT code (120 atoms): 104 s on 16 vCPUs (Intel Xeon).", "r²SCAN+rVV10 single point of the film that starts from the table's slab in our DFT code (120 atoms): 66 s on 16 vCPUs (Intel Xeon).", "HSE06 band edges of CsH, at listed points and over the zone, in our DFT code (2 atoms): 8 s on 16 vCPUs (AMD EPYC).", "HSE06 band edges of SiO₂, at listed points and over the zone, in our DFT code (6 atoms): 9 s on 16 vCPUs (AMD EPYC)."]}